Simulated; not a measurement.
{"formula": "Ca5BiP2", "space_group": "I4/mcm", "property": "orbital make-up of the electronic states", "method": {"name": "r²SCAN+rVV10, with Löwdin's projections of the states", "program": "our DFT code", "known_error": "In our tests on 61 crystals, our DFT code and VASP agreed within 0.05 eV on a centre and 1 point on a share nine times in ten, but another choice of orbitals often changes a share by 10 to 60% of itself, and typically moves a centre by 0.1 eV, or by 0.3 for an early metal's d and 0.7 for a metal's p."}, "notes": ["Our DFT code projects the states on free atoms' orbitals, made orthogonal by Löwdin's method, and our own script averages over energy, so counts and shares are approximate.", "A shell's centre is the mean energy of the middle 80% of its filled states, over all its element's atoms, and its marks are the means around their 10% and 90% points. Its count includes its share of the bonds, so a formally empty shell has one too.", "Energies are from the valence-band top, and states are counted down to −17 eV. A shell may have gaps between its marks, so its centre is a mean and needn't be a level. Weight in a distant band can pull a mark far out, and the centre too.", "The shares of the highest filled and the lowest empty state are means over any states that are degenerate with them. Those within 0.3 eV can differ, since a flatter band nearby can outweigh that state.", "The rest of the states lies in shells that aren't named, such as most elements' outer s, or in no orbital, as between the atoms. At the lowest empty state it is so large that the named shells are a poor description. Most metals' empty p shells aren't projected on, so their neighbours' counts and shares take in part of that weight.", "The empty d shell of Ca is projected on for the shares, and not for the counts.", "The d shell of Ca is wide enough to take in part of the neighbours' states, so its weight in the filled states can be too high.", "These states are calculated without spin–orbit coupling, which would split Bi 6p.", "The remaining notes are on the crystal's structure and ground state.", "r²SCAN+rVV10 can choose the wrong magnetic order, or give one to a crystal that really has none."], "caution": "The crystal's structure or ground state is in some doubt; see the notes after the results.", "structure": {"cell": {"a": 7.952, "c": 13.723}, "sites": [["Ca", "4c", 0, 0, 0], ["Ca", "16l", 0.1498, 0.6498, 0.1308], ["Bi", "4a", 0, 0, 0.25], ["P", "8h", 0.3416, 0.8416, 0]], "relaxed_in": "r²SCAN+rVV10", "starting_structure": "a guess, made by putting other elements into another crystal's structure, and relaxing or resizing it with learned potentials"}, "values": {"filled_shells": {"Bi 6s": {"electrons_per_atom": 1.8, "centre_eV": -10.51, "lower_mark_eV": -10.6, "upper_mark_eV": -9.8}, "Bi 6p": {"electrons_per_atom": 4.9, "centre_eV": -1.93, "lower_mark_eV": -3.2, "upper_mark_eV": -1.2}, "P 3p": {"electrons_per_atom": 5.0, "centre_eV": -2.13, "lower_mark_eV": -3.4, "upper_mark_eV": -1.1}}, "shares_within_0.3_eV_of_the_valence_band_top_percent": {"Ca 3d": 44, "P 3p": 13, "Bi 6p": 9, "the rest": 34}, "shares_within_0.3_eV_of_the_conduction_band_bottom_percent": {"Ca 3d": 54, "P 3p": 3, "Bi 6p": 2, "Bi 6s": 2, "the rest": 39}, "shares_of_the_highest_filled_state_percent": {"Ca 3d": 46, "P 3p": 17, "Bi 6p": 5, "the rest": 32}, "shares_of_the_lowest_empty_state_percent": {"Ca 3d": 48, "Bi 6s": 2, "Bi 6p": 2, "P 3p": 2, "the rest": 47}}, "ground_state": {"method": "r²SCAN+rVV10", "program": "our DFT code", "energy_above_hull_meV_per_atom": 0, "magnetic_order": "antiferromagnetic"}, "notes_on_the_results": {"notes": ["The remaining notes are on the crystal's structure and ground state.", "Each spin is spread over several atoms or lies between them. The spin density's absolute value adds up to 0.90 μB per formula unit, and the moments within atomic spheres, without their signs, to 0.16. The state that counts as parallel spins has a net moment of 1.00 μB per formula unit.", "The ground state's band edges weren't searched for again with spin–orbit coupling, so its gap with that may be too wide."]}, "run_times": {"this_property": ["Our DFT code, r²SCAN+rVV10 single point with density of states, 2 runs (32 atoms, 48 k-points, 245-point k-mesh for the density of states, spin-polarised): 4.5 to 6.6 min each on 16 vCPUs (Intel Xeon).", "Of these, the runs added for the analysis of the shells (methods run: r²SCAN+rVV10) used 72 vCPU-minutes.", "Of these, the runs added for the analysis of the band edges (methods run: r²SCAN+rVV10) used 1.8 vCPU-hours.", "A calculation may also rest on runs that weren't added for it."]}}